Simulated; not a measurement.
{"material": "Im-3m Ta(110) on F-43m InSb(110)", "family": "metals on semiconductors and insulators", "design": {"substrate": "InSb", "film": "Ta", "fit": 1}, "method": "One abrupt interface between two stoichiometric slabs in vacuum, at 0 K, with the film strained to the substrate. Indices are on the axes of each space group's standard setting. Each crystal was relaxed beforehand in r²SCAN+rVV10 in VASP. The learned potential PET-MAD ranked its faces and endings, and with D3 chose the arrangement, and but for magnetic metals and some other magnets set the film's thinning and inner displacements and each slab's far face, which DFT holds as they are. r²SCAN+rVV10 in our DFT code (PAW, 480 eV, dipole correction) relaxed up to 6 Å on each side of the interface, and the same atoms of each slab alone, for up to three pairs of endings. The values are those of the pair with the highest work of separation less the cost of its two cuts, which is the potential's less what the bare slabs gain in DFT. Band edges are those of the unstrained bulk crystals in HSE06, plus any spin–orbit shift from r²SCAN in VASP, lined up by the atoms' potentials in each slab's middle, and followed to the interface along any field there.", "check_against_measurements": {"summary": "The barriers were compared with published measurements on 249 pairs, whatever face was measured and with a pair's two barriers related by its measured gap, and were 0.45 eV off for electrons and 0.53 for holes (root mean square), with the largest misses on wide gaps. Their differences between two substrates under one metal beat predicting none, though for electrons only narrowly without the gaps of over 5 eV, but those between two metals on one substrate didn't: they were 0.44 eV off against 0.38, though 70% of those measured at 0.2 eV or more had the right sign. The works were compared with those of 62 pairs, mostly from liquid drops on ceramics or glass and then raised by 28% (the median by which the solid metals' calculated surface energies exceed their liquids' measured surface tensions), and were 0.76 J/m² too high on average, most of all on nitrides, SiC and diamond, and their differences were worse than predicting none (1.04 against 0.54 J/m²). The dipole is unchecked. Where two metals' barriers were calculated to differ by 0.65 eV or more, the measured difference was typically a third of that, so a ranking of metals is the calculation's, and may not hold in real contacts. The 25 electron barriers that were calculated at 0.6 eV or less, with 1.5 eV or more for holes, were 0.5 eV too low on average. About a fifth of the library was added after this comparison: most of its magnets, ordered alloys and semimetals, every crystal of over 24 atoms, and those with Pr, Nd or a noble gas. Eleven electron barriers with those metals, seven of them Cr's, were then 0.77 eV off, or 0.43 without Cr on BN, which was 2.2 eV too low. Three more were stopped unfinished.", "properties": {"electron barrier": {"bar": "missed, with an error in a change of substrate of 0.63 eV, against a bar of 0.40 and 1.31 for predicting no change", "least_change_taken_as_resolved": "0.65 eV"}, "hole barrier": {"bar": "missed, with an error in a change of substrate of 0.80 eV, against a bar of 0.40 and 1.71 for predicting no change", "least_change_taken_as_resolved": "0.8 eV"}}, "failed": {"a barrier's change between two metals on one substrate": "an error of 0.44 eV, against a bar of 0.40 and 0.38 for predicting no change", "work of separation": "an error in a change of 1.04 J/m², against a bar of 0.45 and 0.54 for predicting no change"}}, "known_limit": "Against measurements of liquid metals on crystals with a gap, this method's works of separation did worse than predicting no change. They are those of ideal, clean faces, and can be many times the measured ones, above all on diamond, SiC and nitrides. Our DFT code often warns that a k-mesh, which is shifted off Γ, lacks the crystal's symmetry. For 107 bulk crystals with that warning, the HSE06 gaps were within 0.1 eV of VASP's. Its effect on the slabs is untested.", "warnings": ["Nothing tests how far the two crystals would react in time, or whether this interface could be grown. Other faces, endings or oxygen contents can give very different values."], "caution": "Some of these results are doubtful; see the notes after them.", "substrate": {"formula": "InSb", "space_group": "F-43m", "lattice_lengths_A": [6.528, 6.528, 6.528], "face": "(110)", "cells_in_the_ending": 1, "outer_planes_before_relaxing": "InSb, InSb at 2.3 Å", "on_the_relaxed_bare_face": "each element's outermost atom lies at a depth of 0.0 Å for Sb and 0.8 Å for In", "hse06_gap_eV": 0.09, "r2scan_rvv10_gap_without_spin_orbit_coupling_eV": 0.09, "spin_orbit_coupling_included": true, "bare_ionisation_energy_eV": 4.59, "bare_electron_affinity_eV": 4.5}, "film": {"formula": "Ta", "space_group": "Im-3m", "lattice_lengths_A": [3.294, 3.294, 3.294], "face": "(110)", "cells_in_the_ending": 1, "outer_planes_before_relaxing": "Ta, Ta at 2.3 Å", "note": "The lattice lengths are the unstrained crystal's, and the bare levels the strained film's.", "bare_work_function_eV": 4.98}, "fit": "4 cells of Ta(110) on 1 of InSb(110), with [1-10] along [1-10], in 30.1 Å² and 40 atoms; the film is strained by −0.9% and −0.9% in the plane and +1.1% along its normal", "values": {"electron_barrier_eV": -0.49, "hole_barrier_eV": 0.58, "work_of_separation_J_per_m2": 2.37, "shortest_distance_across_A": 2.79, "interface_dipole_eV": 0.97}, "standard_errors": {"electron_barrier_eV": 0.49, "hole_barrier_eV": 0.49, "interface_dipole_eV": 0.49}, "definitions": {"electron_barrier_eV": "The substrate's conduction edge less the Fermi level.", "hole_barrier_eV": "The Fermi level less the substrate's valence edge.", "work_of_separation_J_per_m2": "The energy to part the interface into two relaxed slabs, with the film still strained.", "shortest_distance_across_A": "The shortest distance between an atom of the substrate and one of the film.", "interface_dipole_eV": "How far joining raises the film's levels against the substrate's, from where a common vacuum level puts them.", "standard_errors": "Rough allowances for tied endings, a field in a slab, charge in r²SCAN's bands or a semimetal's gap on the k-mesh. They aren't statistical, and leave out the method's own error."}, "search": ["the learned potential PET-MAD, with D3's dispersion, relaxed 32 placings, and has a work of separation of 2.28 J/m² for this one", "InSb ends, before relaxing and in one cell of its face, in InSb, InSb at 2.3 Å"], "other_endings": [], "bonding": "shortest distance across 2.79 Å (Ta–Sb, the film's atom first); contacts within 1.17 times their covalent radii and 0.7 Å of both atoms' shortest: Ta–Sb 13.3 per nm² at 2.79–3.16 Å, Ta–In 13.3 per nm² at 2.81–3.24 Å", "structure": {"cell_A": [[4.616, 0.0, 0.0], [0.0, 6.528, 0.0], [0.0, 0.0, 46.08]], "symbols": "In Sb In Sb In Sb In Sb In Sb In Sb In Sb In Sb In Sb In Sb Ta Ta Ta Ta Ta Ta Ta Ta Ta Ta Ta Ta Ta Ta Ta Ta Ta Ta Ta Ta", "substrate_atoms": 20, "positions_from_the_learned_potential_A": [[2.3, 3.73, 7.49], [0.0, 5.1, 6.68], [0.01, 6.47, 9.18], [2.31, 1.58, 9.27], [2.31, 3.26, 11.55], [0.0, 4.9, 11.55], [0.0, 0.0, 13.85], [2.31, 1.63, 13.85], [2.31, 3.26, 16.16], [0.0, 4.9, 16.16], [0.0, 0.0, 18.47], [2.31, 1.63, 18.47], [2.31, 3.26, 20.78], [0.0, 4.9, 20.78], [0.0, 0.0, 23.09], [2.31, 1.63, 23.09], [2.3, 3.28, 25.35], [4.61, 4.91, 25.4], [4.62, 6.28, 27.81], [2.3, 1.82, 27.83], [4.6, 1.67, 39.4], [4.6, 3.3, 37.17], [4.59, 1.67, 34.79], [4.59, 3.26, 32.45], [4.6, 1.71, 30.03], [2.29, 3.3, 39.4], [2.29, 4.93, 37.17], [2.29, 3.3, 34.79], [2.29, 4.95, 32.45], [2.29, 3.39, 30.12], [4.6, 4.93, 39.4], [4.6, 0.04, 37.17], [4.59, 4.93, 34.79], [4.59, 0.07, 32.41], [4.6, 4.87, 30.27], [2.29, 0.04, 39.4], [2.29, 1.67, 37.17], [2.29, 0.04, 34.79], [2.29, 1.65, 32.37], [2.29, 6.49, 30.05]], "relaxed_positions_A": [[2.3, 3.73, 7.49], [0.0, 5.1, 6.68], [0.01, 6.47, 9.18], [2.31, 1.58, 9.27], [2.31, 3.26, 11.55], [0.0, 4.9, 11.55], [0.0, 0.0, 13.85], [2.31, 1.63, 13.85], [2.31, 3.26, 16.16], [0.0, 4.9, 16.16], [0.0, 0.0, 18.47], [2.31, 1.63, 18.47], [2.31, 3.26, 20.78], [0.0, 4.9, 20.78], [0.0, 0.0, 23.09], [2.31, 1.63, 23.09], [2.3, 3.27, 25.39], [4.61, 4.89, 25.38], [4.61, 6.24, 27.81], [2.3, 1.81, 27.84], [4.61, 1.67, 39.38], [4.6, 3.3, 37.15], [4.6, 1.67, 34.76], [4.6, 3.27, 32.47], [4.6, 1.74, 30.0], [2.3, 3.3, 39.38], [2.29, 4.93, 37.15], [2.29, 3.3, 34.76], [2.29, 4.94, 32.48], [2.29, 3.39, 30.14], [4.61, 4.93, 39.38], [4.6, 0.03, 37.15], [4.6, 4.93, 34.76], [4.6, 0.06, 32.41], [4.6, 4.88, 30.27], [2.3, 0.03, 39.38], [2.29, 1.67, 37.15], [2.29, 0.04, 34.76], [2.29, 1.66, 32.4], [2.29, 6.48, 30.07]], "largest_force_eV_per_A": 0.026}, "notes_on_the_results": {"warnings": ["r²SCAN inverts InSb's bands, at least with spin–orbit coupling, so its shifts are those of its p and s levels at Γ, which were told apart once beforehand. Its edges are less sure for that.", "The Fermi level has reached r²SCAN's own conduction band, whose carriers hold it back, so the barriers are less sure. The edges are read just behind the relaxed atoms.", "A negative barrier's size isn't reliable, since the edges were corrected after the charge had settled, and the k-mesh misses the band's extremum. It means that there is little or no barrier, and that the other is about the gap."]}, "run_times": ["structure search with the learned potential PET-MAD and D3 (40 atoms): 69 s on 16 vCPUs (AMD EPYC).", "r²SCAN+rVV10 potentials and edges of a bulk crystal in our DFT code (2 atoms): 5 s on 16 vCPUs (AMD EPYC).", "HSE06 band edges of a bulk crystal in our DFT code (2 atoms): 6 s on 16 vCPUs (AMD EPYC).", "r²SCAN+rVV10 relaxation of a slab in our DFT code, 3 runs (20 to 40 atoms): 49 to 122 s each on 16 vCPUs (AMD EPYC).", "r²SCAN+rVV10 single point of a slab in our DFT code, 3 runs (20 to 40 atoms): 25 to 74 s each on 16 vCPUs (AMD EPYC)."]}